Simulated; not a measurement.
{"material": "F-43m ErNiSb(110) on F-43m BP(110)", "family": "junctions of semiconductors and insulators", "design": {"substrate": "BP", "film": "ErNiSb", "fit": 1}, "method": "One abrupt interface between two stoichiometric slabs in vacuum, at 0 K, with the film strained to the substrate. Indices are on the axes of each space group's standard setting. Each crystal was relaxed beforehand in r²SCAN+rVV10 in VASP. The learned potential PET-MAD ranked its faces and endings, and with D3 chose the arrangement, and but for magnetic metals and some other magnets set the film's thinning and inner displacements and each slab's far face, which DFT holds as they are. r²SCAN+rVV10 in our DFT code (PAW, 480 eV, dipole correction) relaxed up to 6 Å on each side of the interface, and the same atoms of each slab alone, for up to three pairs of endings. The values are those of the pair with the highest work of separation less the cost of its two cuts, which is the potential's less what the bare slabs gain in DFT. Band edges are those of the unstrained bulk crystals in HSE06, plus any spin–orbit shift from r²SCAN in VASP, lined up by the atoms' potentials in each slab's middle, and followed to the interface along any field there.", "check_against_measurements": {"summary": "The valence offsets were compared with published measurements on 103 pairs, whatever face was measured, and the conduction offsets on 40, many of them derived from measured gaps. They were 0.91 and 0.93 eV off (root mean square). Half of the valence offsets were within 0.38 eV, but 19 missed by over 1 eV, and the worst by 3.9 eV. Sorted afterwards, those with a face that is said to be made neutral by a partly filled plane, or with a warning of a field, did no better than predicting no change, and those with a gap of over 6 eV were about 1.2 eV off. The work and the dipole are unchecked. About a fifth of the library was added after this comparison: most of its magnets, ordered alloys and semimetals, every crystal of over 24 atoms, and those with Pr, Nd or a noble gas.", "properties": {"valence offset": {"bar": "missed, with a mean error in a change of 0.92 eV, against a bar of 0.35 and 1.76 for predicting no change", "least_change_taken_as_resolved": "0.95 eV"}, "conduction offset": {"bar": "missed, with a mean error in a change of 0.70 eV, against a bar of 0.35 and 1.42 for predicting no change", "least_change_taken_as_resolved": "0.95 eV"}}}, "known_limit": "Where our DFT code holds a lanthanide's 4f shell in the core, it uses pslibrary's PAW files with an added f projector. That projector was set by agreement with VASP, so a repeat in VASP isn't wholly independent. Our DFT code often warns that a k-mesh, which is shifted off Γ, lacks the crystal's symmetry. For 107 bulk crystals with that warning, the HSE06 gaps were within 0.1 eV of VASP's. Its effect on the slabs is untested.", "warnings": ["The 4f electrons of Er are held in the core, as for a trivalent atom, by pslibrary's PAW files with an added f projector that was set by agreement with VASP.", "Nothing tests how far the two crystals would react in time, or whether this interface could be grown. Other faces, endings or oxygen contents can give very different values."], "substrate": {"formula": "BP", "space_group": "F-43m", "lattice_lengths_A": [4.527, 4.527, 4.527], "face": "(110)", "cells_in_the_ending": 1, "outer_planes_before_relaxing": "BP, BP at 1.6 Å", "on_the_relaxed_bare_face": "each element's outermost atom lies at a depth of 0.0 Å for P and 0.5 Å for B", "hse06_gap_eV": 1.95, "r2scan_rvv10_gap_without_spin_orbit_coupling_eV": 1.38, "spin_orbit_coupling_included": false, "bare_ionisation_energy_eV": 6.09, "bare_electron_affinity_eV": 4.14}, "film": {"formula": "ErNiSb", "space_group": "F-43m", "lattice_lengths_A": [6.252, 6.252, 6.252], "face": "(110)", "cells_in_the_ending": 1, "outer_planes_before_relaxing": "ErNiSb, ErNiSb at 2.2 Å", "on_the_relaxed_bare_face": "each element's outermost atom lies at a depth of 0.0 Å for Sb, 0.1 Å for Er and 0.3 Å for Ni", "note": "The lattice lengths are the unstrained crystal's, and the bare levels the strained film's.", "hse06_gap_eV": 0.4, "r2scan_rvv10_gap_without_spin_orbit_coupling_eV": 0.38, "spin_orbit_coupling_included": true, "bare_ionisation_energy_eV": 3.97, "bare_electron_affinity_eV": 3.57}, "fit": "1 cell of ErNiSb(110) on 2 of BP(110), with [1-10] along [001], in 29.0 Å² and 86 atoms; the film is strained by +2.4% and +2.4% in the plane and −1.5% along its normal", "values": {"valence_offset_eV": 0.43, "conduction_offset_eV": -1.13, "work_of_separation_J_per_m2": 2.18, "shortest_distance_across_A": 2.16, "interface_dipole_eV": -1.69, "alignment": "straddling (type I), with the lower conduction edge in ErNiSb and the higher valence edge in ErNiSb"}, "standard_errors": {}, "definitions": {"valence_offset_eV": "The film's valence edge less the substrate's.", "conduction_offset_eV": "The film's conduction edge less the substrate's.", "work_of_separation_J_per_m2": "The energy to part the interface into two relaxed slabs, with the film still strained.", "shortest_distance_across_A": "The shortest distance between an atom of the substrate and one of the film.", "interface_dipole_eV": "How far joining raises the film's levels against the substrate's, from where a common vacuum level puts them."}, "search": ["the learned potential PET-MAD, with D3's dispersion, relaxed 32 placings, and has a work of separation of 2.19 J/m² for this one", "BP ends, before relaxing and in one cell of its face, in BP, BP at 1.6 Å", "ErNiSb ends, before relaxing and in one cell of its face, in ErNiSb, ErNiSb at 2.2 Å", "the potential has no spin, and was given Y in place of Er"], "other_endings": [], "bonding": "shortest distance across 2.16 Å (Ni–P, the film's atom first); contacts within 1.17 times their covalent radii and 0.7 Å of both atoms' shortest: Ni–P 3.5 per nm² at 2.16 Å, Ni–B 3.5 per nm² at 2.33 Å, Sb–B 3.5 per nm² at 2.48 Å, Er–B 3.5 per nm² at 2.55 Å, Er–P 6.9 per nm² at 2.78–3.23 Å", "structure": {"cell_A": [[0.0, 4.527, 0.0], [-6.402, 0.0, 0.0], [0.0, 0.0, 56.0]], "symbols": "B P B P B P B P B P B P B P B P B P B P B P B P B P B P B P B P B P B P B P B P B P B P B P B P B P B P B P B P Er Ni Sb Er Ni Sb Er Ni Sb Er Ni Sb Er Ni Sb Er Ni Sb Er Ni Sb Er Ni Sb Er Ni Sb Er Ni Sb", "substrate_atoms": 56, "positions_from_the_learned_potential_A": [[-1.6, 2.03, 7.14], [-3.2, 1.09, 6.67], [-3.2, 0.0, 8.38], [-1.6, 3.43, 8.41], [-1.6, 2.26, 10.02], [-3.2, 1.13, 10.01], [-3.2, 0.0, 11.61], [-1.6, 3.4, 11.61], [-1.6, 2.26, 13.21], [-3.2, 1.13, 13.21], [-3.2, 0.0, 14.81], [-1.6, 3.4, 14.81], [-1.6, 2.26, 16.41], [-3.2, 1.13, 16.41], [-3.2, 0.0, 18.01], [-1.6, 3.4, 18.01], [-1.6, 2.26, 19.61], [-3.2, 1.13, 19.61], [-3.2, 0.0, 21.21], [-1.6, 3.4, 21.21], [-1.6, 2.26, 22.81], [-3.2, 1.13, 22.81], [-3.2, 4.52, 24.4], [-1.6, 3.39, 24.41], [-1.62, 2.21, 25.98], [-3.22, 1.13, 25.99], [-3.18, 0.02, 27.56], [-1.61, 3.44, 27.46], [-4.8, 2.03, 7.14], [-6.4, 1.09, 6.67], [-6.4, 0.0, 8.38], [-4.8, 3.43, 8.41], [-4.8, 2.26, 10.02], [-6.4, 1.13, 10.01], [0.0, 0.0, 11.61], [-4.8, 3.4, 11.61], [-4.8, 2.26, 13.21], [0.0, 1.13, 13.21], [0.0, 0.0, 14.81], [-4.8, 3.4, 14.81], [-4.8, 2.26, 16.41], [0.0, 1.13, 16.41], [0.0, 0.0, 18.01], [-4.8, 3.4, 18.01], [-4.8, 2.26, 19.61], [0.0, 1.13, 19.61], [0.0, 0.0, 21.21], [-4.8, 3.4, 21.21], [-4.8, 2.26, 22.81], [-0.0, 1.13, 22.82], [-6.4, 0.01, 24.42], [-4.81, 3.4, 24.41], [-4.78, 2.28, 26.0], [-6.39, 1.15, 26.05], [-6.4, 4.39, 27.48], [-4.77, 3.38, 27.67], [-2.37, 3.44, 49.27], [-4.06, 1.18, 49.09], [-5.53, 3.44, 49.33], [-5.62, 1.18, 47.06], [-0.82, 3.44, 47.06], [-2.39, 1.18, 47.08], [-2.42, 3.44, 44.84], [-3.99, 1.18, 44.84], [-5.6, 3.44, 44.84], [-5.62, 1.18, 42.67], [-0.79, 3.45, 42.67], [-2.39, 1.18, 42.67], [-2.42, 3.44, 40.49], [-3.99, 1.18, 40.49], [-5.6, 3.44, 40.49], [-5.62, 1.18, 38.32], [-0.79, 3.45, 38.32], [-2.39, 1.18, 38.31], [-2.42, 3.44, 36.14], [-3.99, 1.18, 36.14], [-5.6, 3.44, 36.14], [-5.62, 1.19, 33.93], [-0.78, 3.45, 33.94], [-2.4, 1.17, 33.95], [-2.41, 3.43, 31.78], [-3.98, 1.17, 31.74], [-5.61, 3.46, 31.7], [-5.41, 1.26, 29.44], [-0.81, 3.48, 29.46], [-2.29, 1.15, 29.62]], "relaxed_positions_A": [[-1.6, 2.03, 7.14], [-3.2, 1.09, 6.67], [-3.2, 0.0, 8.38], [-1.6, 3.43, 8.41], [-1.6, 2.26, 10.02], [-3.2, 1.13, 10.01], [-3.2, 0.0, 11.61], [-1.6, 3.4, 11.61], [-1.6, 2.26, 13.21], [-3.2, 1.13, 13.21], [-3.2, 0.0, 14.81], [-1.6, 3.4, 14.81], [-1.6, 2.26, 16.41], [-3.2, 1.13, 16.41], [-3.2, 0.0, 18.01], [-1.6, 3.4, 18.01], [-1.6, 2.26, 19.61], [-3.2, 1.13, 19.61], [-3.2, 0.0, 21.21], [-1.6, 3.4, 21.21], [-1.59, 2.26, 22.82], [-3.19, 1.13, 22.82], [-3.19, 4.51, 24.41], [-1.58, 3.39, 24.42], [-1.59, 2.21, 26.0], [-3.2, 1.13, 25.99], [-3.17, 0.03, 27.58], [-1.59, 3.44, 27.48], [-4.8, 2.03, 7.14], [-6.4, 1.09, 6.67], [-6.4, 0.0, 8.38], [-4.8, 3.43, 8.41], [-4.8, 2.26, 10.02], [-6.4, 1.13, 10.01], [0.0, 0.0, 11.61], [-4.8, 3.4, 11.61], [-4.8, 2.26, 13.21], [0.0, 1.13, 13.21], [0.0, 0.0, 14.81], [-4.8, 3.4, 14.81], [-4.8, 2.26, 16.41], [0.0, 1.13, 16.41], [0.0, 0.0, 18.01], [-4.8, 3.4, 18.01], [-4.8, 2.26, 19.61], [0.0, 1.13, 19.61], [0.0, 0.0, 21.21], [-4.8, 3.4, 21.21], [-4.8, 2.26, 22.81], [0.01, 1.13, 22.83], [-6.38, 0.0, 24.45], [-4.79, 3.39, 24.41], [-4.76, 2.27, 26.0], [-6.38, 1.13, 26.09], [-6.38, 4.38, 27.58], [-4.74, 3.37, 27.65], [-2.48, 3.52, 49.2], [-4.16, 1.25, 49.02], [-5.64, 3.52, 49.26], [-5.73, 1.25, 46.98], [-0.92, 3.52, 46.99], [-2.5, 1.26, 47.0], [-2.52, 3.52, 44.77], [-4.1, 1.26, 44.77], [-5.7, 3.52, 44.77], [-5.72, 1.26, 42.6], [-0.89, 3.52, 42.6], [-2.5, 1.26, 42.6], [-2.52, 3.52, 40.42], [-4.1, 1.26, 40.42], [-5.7, 3.52, 40.42], [-5.72, 1.26, 38.24], [-0.89, 3.52, 38.24], [-2.5, 1.26, 38.24], [-2.52, 3.52, 36.07], [-4.1, 1.26, 36.07], [-5.7, 3.52, 36.07], [-5.72, 1.26, 33.89], [-0.89, 3.52, 33.9], [-2.5, 1.25, 33.91], [-2.54, 3.5, 31.76], [-4.1, 1.25, 31.72], [-5.72, 3.55, 31.69], [-5.56, 1.4, 29.44], [-0.92, 3.52, 29.53], [-2.42, 1.2, 29.64]], "largest_force_eV_per_A": 0.043}, "notes_on_the_results": {"warnings": ["In the slab of ErNiSb, the elements' potentials have shifted from the bulk's by amounts that differ by 0.34 eV, and their mean places its edges."]}, "run_times": ["structure search with the learned potential PET-MAD and D3 (86 atoms): 270 s on 16 vCPUs (AMD EPYC).", "r²SCAN+rVV10 potentials and edges of a bulk crystal in our DFT code, 2 runs (2 to 3 atoms): 5 to 6 s each on 16 vCPUs (AMD EPYC, Intel Xeon).", "HSE06 band edges of a bulk crystal in our DFT code (2 atoms): 7 s on 16 vCPUs (Intel Xeon).", "HSE06 band edges of a bulk crystal in our DFT code (3 atoms): 26 s on 16 vCPUs (AMD EPYC).", "r²SCAN+rVV10 relaxation of a slab in our DFT code, 3 runs (30 to 86 atoms): 52 to 296 s each on 16 vCPUs (Intel Xeon).", "r²SCAN+rVV10 single point of a slab in our DFT code, 3 runs (30 to 86 atoms): 18 to 109 s each on 16 vCPUs (AMD EPYC, Intel Xeon)."]}